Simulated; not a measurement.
{"formula": "Ti2Pd3Cu", "space_group": "P4mm", "property": "Bader charges", "method": {"name": "r²SCAN, with Bader's analysis of the density", "program": "our DFT code", "known_error": "In our tests on over 100 crystals, our DFT code's and VASP's mean charges of an element differed by 0.01 e in the median, and by about 0.3 e at most, in perchlorates, where our DFT code's match a calculation with all the electrons."}, "notes": ["Sites are numbered by element in the order of the structure's list, and are given only where an element's atoms differ by 0.05 e or more.", "A Bader charge is not an oxidation state: in a salt it's usually smaller, and in an alloy it also counts how the atoms share the space.", "Our own script averages the atoms' charges, and gives any maximum of the density on a bond between two like atoms of a non-metal or metalloid to those atoms.", "Electrons between the atoms, as in an electride, count as an atom's unless the density has a maximum there."], "values": {"mean_charges_e": {"Ti": 1.53, "Pd": -0.89, "Cu": -0.37}, "charges_of_unlike_sites_e": {"Pd1": -0.92, "Pd2": -0.85, "Pd3": -0.91}, "mean_basin_volumes_Å3": {"Ti": 9.7, "Pd": 18.4, "Cu": 13.9}}, "structure": {"cell": {"a": 3.254, "c": 8.343}, "sites": [["Ti", "1a", 0, 0, 0], ["Ti", "1b", 0.5, 0.5, 0.4967], ["Pd", "1a", 0, 0, 0.3223], ["Pd", "1a", 0, 0, 0.6547], ["Pd", "1b", 0.5, 0.5, 0.8513], ["Cu", "1b", 0.5, 0.5, 0.1655]], "relaxed_in": "r²SCAN", "starting_structure": "a guess, made by putting other elements into another crystal's structure, and relaxing or resizing it with learned potentials"}, "ground_state": {"method": "r²SCAN", "program": "our DFT code", "energy_above_hull_meV_per_atom": 0, "magnetic_order": "none"}, "run_times": {"this_property": ["Our DFT code, r²SCAN single point with Bader charges (6 atoms, 968 k-points): 24 s on 4 vCPUs (AMD EPYC)."]}}